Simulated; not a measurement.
{"formula": "HfPd2Au4", "space_group": "C2/m", "property": "plasma frequency and Fermi velocity", "method": {"name": "r²SCAN", "program": "The DFT code and BoltzTraP2 26.3.1", "known_error": "In our tests on 28 metals, its plasma frequencies missed the measured ones by 13% in the median and were mostly too high, most of all in the magnets Fe and FeSn, at 1.7 and 2.6 times the measured."}, "notes": ["BoltzTraP2 interpolated the bands from 1234 irreducible k-points. The sums over the Fermi surface are at 300 K, without spin–orbit coupling. The plasma frequency is Drude's, unscreened. All electrons are taken to have one mean free path λ, which isn't calculated. Correlations that make electrons heavier are left out."], "structure": {"cell": {"a": 9.341, "b": 3.962, "c": 6.48, "beta": 97.59}, "sites": [["Hf", "2a", 0, 0, 0], ["Pd", "4i", 0.4351, 0, 0.2823], ["Au", "4i", 0.1433, 0, 0.4249], ["Au", "4i", 0.285, 0, 0.8605]], "relaxed_in": "r²SCAN", "starting_structure": "a guess, made by putting other elements into another crystal's structure, and relaxing or resizing it with learned potentials"}, "values": {"plasma_frequency_eV": 4.44, "rms_fermi_velocity_1e5_m_per_s": 5.81, "resistivity_times_mean_free_path_1e-16_ohm_m2": 15.3, "lowest_plasma_frequency_eV": 3.78, "highest_plasma_frequency_eV": 4.81, "resistivity_times_mean_free_path_along_best_axis_1e-16_ohm_m2": 13.1, "resistivity_times_mean_free_path_along_worst_axis_1e-16_ohm_m2": 21.2}, "ground_state": {"method": "r²SCAN", "program": "dft", "energy_above_hull_meV_per_atom": 7, "magnetic_order": "none"}, "notes_on_the_results": {"notes": ["The plasma frequency is 4.81 eV at 9° from a, 4.65 along b and 3.78 at 9° from the normal to the ab plane, with a root mean square of 4.44. On their own k-mesh, these sums have 0.38 states per eV and atom at the Fermi level.", "The resistivity times λ is 13.1 × 10⁻¹⁶ Ω m² at 7° from a, 13.9 along b and 21.2 at 7° from the normal to the ab plane, with a harmonic mean of 15.3."]}, "run_times": {"this_property": ["r²SCAN single point with band energies, 5 runs (7 atoms, 400 k-points): from 12 s (bands at 162 k-points) to 23 s (bands at 1,234 k-points) on 16 vCPUs (AMD EPYC), summing to 87 s.", "BoltzTraP2, band interpolation and Boltzmann transport, 3 runs (7 atoms, 4 bands): from 4 s (162 irreducible k-points) to 12 s (1,234 irreducible k-points) on 4 vCPUs (AMD EPYC), summing to 23 s.", "Together these used 25 vCPU-minutes."]}}